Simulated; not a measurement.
{"formula": "AgScP2O7", "space_group": "P2_1/c", "property": "Bader charges", "method": {"name": "r²SCAN, with Bader's analysis of the density", "program": "our DFT code", "known_error": "In our tests on over 100 crystals, our DFT code's and VASP's mean charges of an element differed by 0.01 e in the median, and by about 0.3 e at most, in perchlorates, where our DFT code's match a calculation with all the electrons."}, "notes": ["Sites are numbered by element in the order of the structure's list, and are given only where an element's atoms differ by 0.05 e or more.", "A Bader charge is not an oxidation state: in a salt it's usually smaller, and in an alloy it also counts how the atoms share the space.", "Our own script averages the atoms' charges, and gives any maximum of the density on a bond between two like atoms of a non-metal or metalloid to those atoms.", "The remaining notes are on the crystal's structure and ground state.", "r²SCAN puts Cu's and Ag's filled d levels too high, so such a compound's gap is typically 0.8 to 1.5 eV too narrow, and can close."], "structure": {"cell": {"a": 7.446, "b": 8.224, "c": 9.851, "beta": 111.59}, "sites": [["Ag", "4e", 0.2043, 0.0249, 0.1886], ["Sc", "4e", 0.2405, 0.0081, 0.7462], ["P", "4e", 0.1772, 0.7108, 0.9515], ["P", "4e", 0.4231, 0.2462, 0.0409], ["O", "4e", 0.0421, 0.5881, 0.8491], ["O", "4e", 0.1372, 0.6148, 0.3945], ["O", "4e", 0.1918, 0.6994, 0.1085], ["O", "4e", 0.3161, 0.1354, 0.6001], ["O", "4e", 0.3164, 0.2113, 0.8805], ["O", "4e", 0.3815, 0.6592, 0.9428], ["O", "4e", 0.482, 0.0923, 0.1344]], "relaxed_in": "r²SCAN", "starting_structure": "a guess, made by putting other elements into another crystal's structure, and relaxing or resizing it with learned potentials"}, "values": {"mean_charges_e": {"Ag": 0.76, "Sc": 2.22, "P": 3.89, "O": -1.54}, "charges_of_unlike_sites_e": {"O1": -1.52, "O2": -1.53, "O3": -1.53, "O4": -1.53, "O5": -1.53, "O6": -1.61, "O7": -1.51}, "mean_basin_volumes_Å3": {"Ag": 20.5, "Sc": 8.3, "P": 2.8, "O": 15.1}}, "ground_state": {"method": "r²SCAN", "program": "our DFT code", "energy_above_hull_meV_per_atom": 0, "magnetic_order": "none"}, "run_times": {"this_property": ["Our DFT code, r²SCAN single point with Bader charges (44 atoms, 72 k-points): 39 s on 16 vCPUs (AMD EPYC)."]}}